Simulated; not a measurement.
{"formula": "Mg2AlSn", "space_group": "P2_1/m", "property": "plasma frequency and Fermi velocity", "method": {"name": "r²SCAN", "program": "The DFT code and BoltzTraP2 26.3.1", "known_error": "In our tests on 28 metals, its plasma frequencies missed the measured ones by 13% in the median and were mostly too high, most of all in the magnets Fe and FeSn, at 1.7 and 2.6 times the measured."}, "notes": ["BoltzTraP2 interpolated the bands from 300 irreducible k-points. The sums over the Fermi surface are at 300 K, without spin–orbit coupling. The plasma frequency is Drude's, unscreened. All electrons are taken to have one mean free path λ, which isn't calculated. Correlations that make electrons heavier are left out."], "structure": {"cell": {"a": 5.481, "b": 4.291, "c": 8.104, "beta": 102.53}, "sites": [["Mg", "2e", 0.1997, 0.25, 0.4343], ["Mg", "2e", 0.6749, 0.25, 0.9306], ["Al", "2e", 0.626, 0.25, 0.2972], ["Sn", "2e", 0.117, 0.25, 0.7946]], "relaxed_in": "r²SCAN", "starting_structure": "a guess, made by putting other elements into a known structure and scaling its cell"}, "values": {"plasma_frequency_eV": 4.55, "rms_fermi_velocity_1e5_m_per_s": 8.91, "resistivity_times_mean_free_path_1e-16_ohm_m2": 22.9, "lowest_plasma_frequency_eV": 3.29, "highest_plasma_frequency_eV": 5.28, "resistivity_times_mean_free_path_along_best_axis_1e-16_ohm_m2": 18.6, "resistivity_times_mean_free_path_along_worst_axis_1e-16_ohm_m2": 36.1}, "ground_state": {"method": "r²SCAN", "program": "dft", "energy_above_hull_meV_per_atom": 185, "magnetic_order": "none"}, "notes_on_the_results": {"notes": ["The plasma frequency is 5.28 eV along [101], 4.84 along b and 3.29 at 22° from [10−1], with a root mean square of 4.55. On their own k-mesh, these sums have 0.23 states per eV and atom at the Fermi level.", "The resistivity times λ is 18.6 × 10⁻¹⁶ Ω m² at 3° from [101], 20.2 along b and 36.1 at 20° from [10−1], with a harmonic mean of 22.9."]}, "run_times": {"this_property": ["r²SCAN single point with band energies, 3 runs (8 atoms, 252 k-points): from 6 s (bands at 125 k-points) to 9 s (bands at 300 k-points) on 16 vCPUs (AMD EPYC), summing to 23 s.", "BoltzTraP2, band interpolation and Boltzmann transport, 2 runs (8 atoms): 9 s (6 bands, 125 irreducible k-points) and 11 s (7 bands, 300 irreducible k-points) on 4 vCPUs (AMD EPYC).", "Together these used 7.5 vCPU-minutes."]}}